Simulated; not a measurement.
{"formula": "Th2OsAg", "space_group": "P2_1/m", "property": "Bader charges", "method": {"name": "r²SCAN, with Bader's analysis of the density", "program": "our DFT code", "known_error": "In our tests on over 100 crystals, our DFT code's and VASP's mean charges of an element differed by 0.01 e in the median, and by about 0.3 e at most, in perchlorates, where our DFT code's match a calculation with all the electrons."}, "notes": ["A Bader charge is not an oxidation state: in a salt it's usually smaller, and in an alloy it also counts how the atoms share the space.", "Our own script averages the atoms' charges, and gives any maximum of the density on a bond between two like atoms of a non-metal or metalloid to those atoms.", "Electrons between the atoms, as in an electride, count as an atom's unless the density has a maximum there.", "The values leave out spin–orbit coupling."], "structure": {"cell": {"a": 6.319, "b": 4.272, "c": 8.147, "beta": 112.48}, "sites": [["Th", "2e", 0.217, 0.25, 0.4541], ["Th", "2e", 0.2324, 0.25, 0.917], ["Os", "2e", 0.7054, 0.25, 0.2877], ["Ag", "2e", 0.6721, 0.25, 0.7888]], "relaxed_in": "r²SCAN", "starting_structure": "a guess, made by putting other elements into another crystal's structure, and relaxing or resizing it with learned potentials"}, "values": {"mean_charges_e": {"Th": 1.5, "Os": -1.94, "Ag": -1.06}, "mean_basin_volumes_Å3": {"Th": 24.1, "Os": 28.0, "Ag": 25.3}}, "ground_state": {"method": "r²SCAN", "program": "our DFT code", "energy_above_hull_meV_per_atom": 4, "magnetic_order": "none"}, "run_times": {"this_property": ["Our DFT code, r²SCAN single point with Bader charges (8 atoms, 420 k-points): 20 s on 16 vCPUs (Intel Xeon)."]}}